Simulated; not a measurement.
{"formula": "YTi2Ru3", "space_group": "P4/mmm", "property": "Bader charges", "method": {"name": "r²SCAN, with Bader's analysis of the density", "program": "our DFT code", "known_error": "In our tests on over 100 crystals, our DFT code's and VASP's mean charges of an element differed by 0.01 e in the median, and by about 0.3 e at most, in perchlorates, where our DFT code's match a calculation with all the electrons."}, "notes": ["Sites are numbered by element in the order of the structure's list, and are given only where an element's atoms differ by 0.05 e or more.", "A Bader charge is not an oxidation state: in a salt it's usually smaller, and in an alloy it also counts how the atoms share the space.", "Our own script averages the atoms' charges, and gives any maximum of the density on a bond between two like atoms of a non-metal or metalloid to those atoms.", "Electrons between the atoms, as in an electride, count as an atom's unless the density has a maximum there."], "values": {"mean_charges_e": {"Y": 1.45, "Ti": 1.45, "Ru": -1.45}, "charges_of_unlike_sites_e": {"Ru1": -1.34, "Ru2": -1.5}, "mean_basin_volumes_Å3": {"Y": 13.9, "Ti": 9.4, "Ru": 21.2}}, "structure": {"cell": {"a": 3.143, "c": 9.73}, "sites": [["Y", "1a", 0, 0, 0], ["Ti", "2g", 0, 0, 0.3416], ["Ru", "1d", 0.5, 0.5, 0.5], ["Ru", "2h", 0.5, 0.5, 0.1961]], "relaxed_in": "r²SCAN", "starting_structure": "a guess, made by putting other elements into a known structure and scaling its cell"}, "ground_state": {"method": "r²SCAN", "program": "our DFT code", "energy_above_hull_meV_per_atom": 53, "magnetic_order": "none"}, "run_times": {"this_property": ["Our DFT code, r²SCAN single point with Bader charges (6 atoms, 968 k-points): 15 s on 4 vCPUs (AMD EPYC)."]}}